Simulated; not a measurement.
{"property": "how strain changes a point defect's energies", "host": "rhombohedral LaAlO3", "formula": "LaAlO3", "defect": "a vacancy of Al paired with a vacancy of O", "symbol": "v_Al–v_O", "method": "Plane-wave PAW DFT, in a supercell of 160 sites with one k-point away from Γ, Gaussian smearing of 0.01 eV and no symmetry, at 0 K and without vibrations, dispersion or spin–orbit coupling. Each charge starts from its own lowest site, structure and spin, which a search of many sites, rebonded shapes and random moves had found in r²SCAN and HSE06, without strain and with an older build. HSE06 relaxed the atoms to 0.005 eV/Å without strain, and to 0.01 at each strain of the series. DD-r²SCAN and r²SCAN each moved the atoms again, without strain. Each method has its own lattice and elastic constants, and its cutoff's middle is 510 eV in HSE06, 570 eV in DD-r²SCAN and 570 eV in r²SCAN. DD-r²SCAN is a dielectric-dependent global hybrid on r²SCAN, whose 22.6% of exact exchange is the inverse of r²SCAN's optical permittivity. Each relaxed cell was searched for lower electronic states, with an open shell's net spin held. A strained one starts from the unstrained structure and magnetic order, so another form may come lower under strain. Dipoles come from the stress less the perfect supercell's, averaged over the defect's own symmetry. Charged formation energies have Kumagai and Oba's correction, with r²SCAN's static permittivity and its slope in the strain. Their dipoles take the band edge's own slope, in place of the program's estimated offset.", "known_error": "Against measurements, and as a share of their mean size, HSE06 missed the volumes of 12 dopants in Si, Ge, GaAs and diamond by 20% on average, the pressure shifts of 16 levels in Si, Ge, GaAs and InP by 19%, and the traceless dipoles of 6 defects in Si and diamond by 26%, with every clear sign right. Most of those levels' shifts are largely the band's own. No other host was checked, and so no oxide or nitride.", "definitions": "Strain and stress are positive in tension. The conventional cell's a lies along x and its b in the plane of x and y, and tensors are listed as xx, yy, zz, yz, xz and xy. The elastic dipole is minus the formation energy's slope in the strain, with the atoms' chemical potentials fixed. The relaxation volume is that energy's slope in the pressure, where 1 Å³ is 6.24 meV/GPa. It's the crystal's change of volume at a fixed number of sites. An atom's listed neighbours are only its nearest, and may leave out bonds that are over about a tenth longer. So these volumes and the series leave out the new site that a vacancy's atom may take elsewhere, which its formation volume and enthalpy would include. A charged defect's values depend on where its electrons go, and have the Fermi level tied to the valence band's top unless they name the conduction band. Where a strain splits either edge, dipoles and slopes take its mean, while the series takes the highest valence state and the lowest conduction one. Under biaxial strain the crystal is a film on the named plane with a free face, and under uniaxial stress a bar along the named direction with free sides, both by linear elasticity. Slopes are for the printed orientation under each equivalent plane or direction. The series takes at each sign the one that lowers the energy most, as if the defect could turn. Each charge is oriented and turned by itself, so the difference of two charges' printed slopes needn't be a level's. The values hold only for the printed form and its copies under the host's symmetry. Any form on an unlike site or along an unlike bond wasn't strained, though it can lie close in energy and have slopes of the other sign.", "notes": ["This host's stress is far from linear in a strain of 1%, so its elastic constants, and the volumes and slopes that rest on them, are rough.", "By the search it can also take the charge +1, +2 and +3, at which it wasn't strained.", "All the methods share a supercell and k-point that needn't have the host's symmetry. Where an unpaired electron has nearly equal orbitals to choose from, that can pick one or turn the dipole.", "At a biaxial strain of -2% in HSE06, the charge -1 may have changed its form, as its energy is 229 meV higher than the stresses account for.", "The series has no value for the charge -1 at a biaxial strain of -1%, since the whole supercell distorted, so the strained host may not be stable around it.", "At a biaxial strain of -2% in HSE06, the charge -2 may have changed its form, as its energy is 226 meV higher than the stresses account for.", "The series has no value for the charge -2 at a biaxial strain of -1%, since the whole supercell distorted, so the strained host may not be stable around it.", "At a biaxial strain of -2% in HSE06, the charge -3 may have changed its form, as its energy is 225 meV higher than the stresses account for.", "The series has no value for the charge -3 at a biaxial strain of -1%, since the whole supercell distorted, so the strained host may not be stable around it."], "host_crystal": {"space_group": "R-3c", "a_b_c_Å": {"HSE06": [5.359, 5.359, 13.07], "DD-r²SCAN": [5.341, 5.341, 13.046], "r²SCAN": [5.369, 5.369, 13.111]}, "volume_per_atom_Å3": {"HSE06": 10.83, "DD-r²SCAN": 10.74, "r²SCAN": 10.91}, "bulk_modulus_GPa": {"HSE06": 200, "DD-r²SCAN": 211, "r²SCAN": 200}, "elastic_constants_in_HSE06_GPa": {"C11": 333, "C12": 166, "C13": 95, "C14": 47, "C24": -47, "C33": 425, "C44": 115, "C56": 47, "C66": 83}, "band_gap_eV": {"HSE06": 5.46, "DD-r²SCAN": 6.22, "r²SCAN": 4.39}, "gap_under_pressure_meV_per_GPa": {"HSE06": -9.1, "DD-r²SCAN": -8.3, "r²SCAN": -5.9}, "dipole_to_add_per_unit_charge_for_the_conduction_band_in_HSE06_eV": [-3.9, -3.9, 2.6, 0.0, 0.0, 0.0]}, "states": [{"charge": -1, "net_spin_μB": 0, "structure_in_HSE06": {"point_group_within_0.1_Å": "1", "in_words": "A site of Al, which in the perfect crystal has 6 neighbours at a mean 1.90 Å, is empty, with 5 O at 2.01 to 2.04 Å from its middle. A site of O, which in the perfect crystal has 6 neighbours at a mean 2.42 Å, is empty, with 1 Al at 2.05 Å, 1 La at 2.54 Å and 3 La at 2.71 to 2.89 Å from its middle.", "nearest_atoms_Å": ["O 2.19 1.05 -1.68", "O 0.78 1.92 0.72", "O -0.75 1.29 -1.58", "O 0.42 -1.34 -1.68", "O 2.00 -0.69 0.65", "Al -2.07 -1.30 1.71", "La -1.96 1.95 0.47", "La 0.76 0.41 2.70", "La -1.96 -1.20 -1.72", "La 0.78 -2.73 0.50"]}, "elastic_dipole_eV": {"HSE06": [3.4, 6.0, 5.8, 1.3, 3.3, 0.4], "DD-r²SCAN": [3.5, 5.0, 6.0, 1.3, 3.1, -0.2], "r²SCAN": [3.2, 4.8, 5.3, 1.2, 2.9, 0.0]}, "relaxation_volume_Å3": {"HSE06": 4.0, "DD-r²SCAN": 3.6, "r²SCAN": 3.5}, "relaxation_volume_with_the_Fermi_level_at_the_conduction_band_Å3": {"HSE06": 5.5, "DD-r²SCAN": 4.9, "r²SCAN": 4.5}, "slopes_of_the_formation_energy": {"meV_per_%_of_biaxial_strain": {"(0 0 1)": {"HSE06": -68, "DD-r²SCAN": -58, "r²SCAN": -56}}, "meV_per_%_of_strain_under_uniaxial_stress": {"[1 0 0]": {"HSE06": 14, "DD-r²SCAN": 6, "r²SCAN": 7}, "[1 1 0]": {"HSE06": -16, "DD-r²SCAN": -4, "r²SCAN": -6}, "[0 1 0]": {"HSE06": -42, "DD-r²SCAN": -43, "r²SCAN": -39}}}}, {"charge": -2, "net_spin_μB": 1, "structure_in_HSE06": {"point_group_within_0.04_Å": "1", "in_words": "A site of Al, which in the perfect crystal has 6 neighbours at a mean 1.90 Å, is empty, with 5 O at 2.02 to 2.04 Å from its middle. A site of O, which in the perfect crystal has 6 neighbours at a mean 2.42 Å, is empty, with 1 Al at 1.98 Å, 1 La at 2.42 Å, 2 La at 2.62 to 2.64 Å and 1 La at 2.81 Å from its middle. The largest moments, in μB, are 0.20 on La, 0.19 on Al, 0.14 on La and 0.13 on La.", "nearest_atoms_Å": ["Al -2.02 -1.28 1.68", "O 0.81 1.96 0.64", "O -0.69 1.26 -1.66", "O 2.24 0.99 -1.70", "O 0.48 -1.38 -1.65", "O 2.02 -0.67 0.67", "La -1.88 1.83 0.49", "La 0.75 0.35 2.62", "La -1.90 -1.19 -1.64", "La 0.76 -2.68 0.48"]}, "elastic_dipole_eV": {"HSE06": [4.8, 7.6, 6.6, 1.7, 3.0, -2.1], "DD-r²SCAN": [4.7, 7.5, 6.7, 1.7, 3.0, -2.2], "r²SCAN": [4.3, 6.9, 6.0, 1.6, 2.9, -1.9]}, "relaxation_volume_Å3": {"HSE06": 5.1, "DD-r²SCAN": 4.8, "r²SCAN": 4.6}, "relaxation_volume_with_the_Fermi_level_at_the_conduction_band_Å3": {"HSE06": 8.0, "DD-r²SCAN": 7.4, "r²SCAN": 6.5}, "slopes_of_the_formation_energy": {"meV_per_%_of_biaxial_strain": {"(0 0 1)": {"HSE06": -94, "DD-r²SCAN": -92, "r²SCAN": -85}}, "meV_per_%_of_strain_under_uniaxial_stress": {"[1 0 0]": {"HSE06": 12, "DD-r²SCAN": 10, "r²SCAN": 11}, "[1 1 0]": {"HSE06": 7, "DD-r²SCAN": 8, "r²SCAN": 7}, "[0 1 0]": {"HSE06": -82, "DD-r²SCAN": -82, "r²SCAN": -75}}}}, {"charge": -3, "net_spin_μB": 0, "structure_in_HSE06": {"point_group_within_0.1_Å": "1", "in_words": "A site of Al, which in the perfect crystal has 6 neighbours at a mean 1.90 Å, is empty, with 5 O at 2.03 to 2.04 Å from its middle. A site of O, which in the perfect crystal has 6 neighbours at a mean 2.42 Å, is empty, with 1 Al at 1.87 Å, 1 La at 2.37 Å, 2 La at 2.55 to 2.56 Å and 1 La at 2.74 Å from its middle.", "nearest_atoms_Å": ["Al -1.94 -1.22 1.61", "O 0.82 1.97 0.62", "O -0.68 1.25 -1.68", "O 0.52 -1.38 -1.66", "O 2.04 -0.65 0.66", "O 2.24 0.99 -1.70", "La -1.86 1.78 0.50", "La 0.71 0.32 2.56", "La -1.86 -1.17 -1.57", "La 0.71 -2.63 0.48"]}, "elastic_dipole_eV": {"HSE06": [6.7, 9.4, 10.7, 1.9, 2.9, -2.8], "DD-r²SCAN": [6.4, 9.4, 11.1, 1.8, 2.9, -3.1], "r²SCAN": [5.4, 8.7, 10.2, 1.9, 3.1, -3.2]}, "relaxation_volume_Å3": {"HSE06": 7.1, "DD-r²SCAN": 6.7, "r²SCAN": 6.5}, "relaxation_volume_with_the_Fermi_level_at_the_conduction_band_Å3": {"HSE06": 11.5, "DD-r²SCAN": 10.7, "r²SCAN": 9.3}, "slopes_of_the_formation_energy": {"meV_per_%_of_biaxial_strain": {"(0 0 1)": {"HSE06": -112, "DD-r²SCAN": -109, "r²SCAN": -97}}, "meV_per_%_of_strain_under_uniaxial_stress": {"[1 0 0]": {"HSE06": 8, "DD-r²SCAN": 9, "r²SCAN": 16}, "[1 1 0]": {"HSE06": 12, "DD-r²SCAN": 13, "r²SCAN": 19}, "[0 1 0]": {"HSE06": -95, "DD-r²SCAN": -99, "r²SCAN": -101}}}}], "levels": [{"transition": "(-1/-2)", "above_the_valence_band_eV": {"HSE06": 4.28, "DD-r²SCAN": 4.74, "r²SCAN": 3.44}, "growth_of_its_distance_from_the_valence_band_meV_per_GPa": {"HSE06": 7, "DD-r²SCAN": 7, "r²SCAN": 7}, "growth_of_its_distance_from_the_conduction_band_meV_per_GPa": {"HSE06": -16, "DD-r²SCAN": -16, "r²SCAN": -13}}, {"transition": "(-2/-3)", "above_the_valence_band_eV": {"HSE06": 4.7, "DD-r²SCAN": 5.28, "r²SCAN": 3.92}, "growth_of_its_distance_from_the_valence_band_meV_per_GPa": {"HSE06": 13, "DD-r²SCAN": 12, "r²SCAN": 12}, "growth_of_its_distance_from_the_conduction_band_meV_per_GPa": {"HSE06": -22, "DD-r²SCAN": -21, "r²SCAN": -18}}], "agreement_of_the_methods": "Each of the defect's volumes and slopes has 3 methods. Of the 21 that aren't close to zero, they agree on every sign, and their range is a median 17% of the largest size. They agree on the order of the charges' volumes.", "series_in_HSE06": {"hydrostatic_pressure": {"volume_change_%": [-1.5, 0.0, 1.5], "pressure_GPa": [3.1, 0.0, -2.89], "band_gap_eV": [5.426, 5.456, 5.486], "charge_-1": {"change_in_formation_energy_meV": [65, 0, -84], "mean_distance_from_an_empty_site_of_Al_to_its_neighbours_Å": [2.006, 2.028, 2.051], "mean_distance_from_an_empty_site_of_O_to_its_neighbours_Å": [2.567, 2.585, 2.603]}, "charge_-2": {"change_in_formation_energy_meV": [84, 0, -102], "mean_distance_from_an_empty_site_of_Al_to_its_neighbours_Å": [2.009, 2.031, 2.054], "mean_distance_from_an_empty_site_of_O_to_its_neighbours_Å": [2.477, 2.494, 2.511]}, "charge_-3": {"change_in_formation_energy_meV": [122, 0, -139], "mean_distance_from_an_empty_site_of_Al_to_its_neighbours_Å": [2.012, 2.034, 2.056], "mean_distance_from_an_empty_site_of_O_to_its_neighbours_Å": [2.401, 2.415, 2.43]}, "(-1/-2)_above_the_valence_band_eV": [4.299, 4.28, 4.262], "(-2/-3)_above_the_valence_band_eV": [4.742, 4.704, 4.667]}, "biaxial_strain_on_(0 0 1)": {"strain_%": [-2.0, -1.0, 0.0, 1.0, 2.0], "stress_GPa": [-9.81, -4.72, 0.0, 4.4, 8.5], "volume_change_per_unit_strain": 1.55, "band_gap_eV": [5.244, 5.36, 5.456, 5.516, 5.526], "rise_of_the_valence_top_beyond_its_mean_slope_meV": [13, 3, 0, 23, 87], "charge_-1": {"change_in_formation_energy_meV": [16, null, 0, -130, -368], "mean_distance_from_an_empty_site_of_Al_to_its_neighbours_Å": [1.987, null, 2.028, 2.055, 2.085], "mean_distance_from_an_empty_site_of_O_to_its_neighbours_Å": [2.55, null, 2.585, 2.604, 2.626]}, "charge_-2": {"change_in_formation_energy_meV": [43, null, 0, -172, -482], "mean_distance_from_an_empty_site_of_Al_to_its_neighbours_Å": [1.992, null, 2.031, 2.059, 2.09], "mean_distance_from_an_empty_site_of_O_to_its_neighbours_Å": [2.461, null, 2.494, 2.513, 2.535]}, "charge_-3": {"change_in_formation_energy_meV": [98, null, 0, -214, -611], "mean_distance_from_an_empty_site_of_Al_to_its_neighbours_Å": [1.994, null, 2.034, 2.061, 2.091], "mean_distance_from_an_empty_site_of_O_to_its_neighbours_Å": [2.384, null, 2.415, 2.432, 2.452]}, "(-1/-2)_above_the_valence_band_eV": [4.307, null, 4.28, 4.237, 4.166], "(-2/-3)_above_the_valence_band_eV": [4.759, null, 4.704, 4.663, 4.575]}, "uniaxial_stress_along_[1 0 0]_unless_another_is_named": {"strain_%": [-1.0, 0.0, 1.0], "stress_GPa": [-2.82, 0.0, 3.0], "volume_change_per_unit_strain": 0.34, "band_gap_eV": [4.99, 5.456, 5.163], "rise_of_the_valence_top_beyond_its_mean_slope_meV": [78, 0, 32], "charge_-1": {"direction": ["[1 0 0]", null, "[0 1 0]"], "change_in_formation_energy_meV": [-94, 0, -84], "mean_distance_from_an_empty_site_of_Al_to_its_neighbours_Å": [2.025, 2.028, 2.034], "mean_distance_from_an_empty_site_of_O_to_its_neighbours_Å": [2.585, 2.585, 2.591]}, "charge_-2": {"direction": ["[1 0 0]", null, "[0 1 0]"], "change_in_formation_energy_meV": [-169, 0, -139], "mean_distance_from_an_empty_site_of_Al_to_its_neighbours_Å": [2.028, 2.031, 2.041], "mean_distance_from_an_empty_site_of_O_to_its_neighbours_Å": [2.494, 2.494, 2.505]}, "charge_-3": {"direction": ["[1 1 0]", null, "[0 1 0]"], "change_in_formation_energy_meV": [-250, 0, -178], "mean_distance_from_an_empty_site_of_Al_to_its_neighbours_Å": [2.03, 2.034, 2.044], "mean_distance_from_an_empty_site_of_O_to_its_neighbours_Å": [2.418, 2.415, 2.428]}, "(-1/-2)_above_the_valence_band_eV": [4.205, 4.28, 4.225], "(-2/-3)_above_the_valence_band_eV": [4.623, 4.704, 4.664]}}, "run_times": ["HSE06 relaxation and search for lower states of the perfect supercell, in the DFT code (160 atoms): 37 s on one H200.", "HSE06 relaxation and search for lower states, in the DFT code, 3 runs (158 atoms): 28 to 30 s each on one H200.", "HSE06 relaxations and searches for lower states under strain of the perfect supercell, in the DFT code, 5 runs (160 atoms): 50 to 96 s each on one H200.", "HSE06 relaxations and searches for lower states under strain, in the DFT code, 3 runs (158 atoms): 168 to 213 s each on one H200.", "DD-r²SCAN relaxation and search for lower states of the perfect supercell, in the DFT code (160 atoms): 49 s on one H200.", "DD-r²SCAN relaxation and search for lower states, in the DFT code, 3 runs (158 atoms): 35 to 48 s each on one H200.", "r²SCAN relaxation and search for lower states of the perfect supercell, in the DFT code (160 atoms): 339 s on 8 vCPUs (AMD EPYC).", "r²SCAN relaxation and search for lower states, in the DFT code, 3 runs (158 atoms): 134 to 486 s each on 8 vCPUs (AMD EPYC)."]}